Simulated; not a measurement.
{"formula": "Zr5Rh2Al4", "space_group": "Pbam", "property": "Bader charges", "method": {"name": "r²SCAN, with Bader's analysis of the density", "program": "our DFT code", "known_error": "In our tests on over 100 crystals, our DFT code's and VASP's mean charges of an element differed by 0.01 e in the median, and by about 0.3 e at most, in perchlorates, where our DFT code's match a calculation with all the electrons."}, "notes": ["Sites are numbered by element in the order of the structure's list, and are given only where an element's atoms differ by 0.05 e or more.", "A Bader charge is not an oxidation state: in a salt it's usually smaller, and in an alloy it also counts how the atoms share the space.", "Our own script averages the atoms' charges, and gives any maximum of the density on a bond between two like atoms of a non-metal or metalloid to those atoms.", "Electrons between the atoms, as in an electride, count as an atom's unless the density has a maximum there."], "values": {"mean_charges_e": {"Zr": 1.2, "Rh": -2.28, "Al": -0.37}, "charges_of_unlike_sites_e": {"Zr1": 0.73, "Zr2": 1.12, "Zr3": 1.53, "Al1": -0.21, "Al2": -0.52}, "mean_basin_volumes_Å3": {"Zr": 16.0, "Rh": 24.3, "Al": 19.5}}, "structure": {"cell": {"a": 7.365, "b": 16.82, "c": 3.336}, "sites": [["Zr", "2a", 0, 0, 0], ["Zr", "4g", 0.1304, 0.4237, 0], ["Zr", "4g", 0.2443, 0.2194, 0], ["Rh", "4h", 0.035, 0.3076, 0.5], ["Al", "4h", 0.0723, 0.8501, 0.5], ["Al", "4h", 0.2092, 0.5703, 0.5]], "relaxed_in": "r²SCAN", "starting_structure": "a guess, made by putting other elements into another crystal's structure, and relaxing or resizing it with learned potentials"}, "ground_state": {"method": "r²SCAN", "program": "our DFT code", "energy_above_hull_meV_per_atom": 40, "magnetic_order": "none"}, "run_times": {"this_property": ["Our DFT code, r²SCAN single point with Bader charges (22 atoms, 220 k-points): 35 s on 16 vCPUs (AMD EPYC)."]}}